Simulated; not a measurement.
{"formula": "Ba6PoO8", "space_group": "Fm-3m", "property": "orbital make-up of the electronic states", "method": {"name": "r²SCAN, with Löwdin's projections of the states", "program": "our DFT code", "known_error": "In our tests on 61 crystals, our DFT code and VASP agreed within 0.05 eV on a centre and 1 point on a share nine times in ten, but another choice of orbitals often changes a share by 10 to 60% of itself, and typically moves a centre by 0.1 eV, or by 0.3 for an early metal's d and 0.7 for a metal's p."}, "notes": ["Our DFT code projects the states on free atoms' orbitals, made orthogonal by Löwdin's method, and our own script averages over energy, so counts and shares are approximate.", "A shell's centre is the mean energy of the middle 80% of its filled states, over all its element's atoms, and its marks are the means around their 10% and 90% points. Its count includes its share of the bonds, so a formally empty shell has one too.", "What a shell has below the lowest energy that is counted, as in the 2s bands of N, O and F, is left out, so its count can be short.", "Energies are from the valence-band top, and states are counted down to −12 eV, or −17 for Ba 5p. A shell may have gaps between its marks, so its centre is a mean and needn't be a level. Weight in a distant band can pull a mark far out, and the centre too.", "The shares of the highest filled and the lowest empty state are means over any states that are degenerate with them. Those within 0.3 eV can differ, since a flatter band nearby can outweigh that state.", "The rest of the states lies in shells that aren't named, such as most elements' outer s, or in no orbital, as between the atoms. Most metals' empty p shells aren't projected on, so their neighbours' counts and shares take in part of that weight.", "The empty d shell of Ba is projected on for the shares, and not for the counts.", "The d shell of Ba is wide enough to take in part of the neighbours' states, so its weight in the filled states can be too high.", "These states are calculated without spin–orbit coupling, which would split Ba 5p and Po 6p.", "The remaining notes are on the crystal's structure and ground state.", "Nearly all the compounds of Po from which the hull is built are copies of like elements' compounds, so a missing competing phase is likelier than usual."], "caution": "The crystal's structure or ground state is in some doubt; see the notes after the results.", "structure": {"cell": {"a": 10.892}, "sites": [["Ba", "24d", 0, 0.25, 0.25], ["Po", "4a", 0, 0, 0], ["O", "8c", 0.25, 0.25, 0.25], ["O", "24e", 0.2111, 0, 0]], "relaxed_in": "r²SCAN", "starting_structure": "a guess, made by putting other elements into another crystal's structure, with its cell estimated from like compounds, by learned potentials and a fit to DFT's volumes"}, "values": {"filled_shells": {"Ba 5p": {"electrons_per_atom": 5.8, "centre_eV": -11.65, "lower_mark_eV": -12.2, "upper_mark_eV": -11.1}, "Po 6p": {"electrons_per_atom": 1.8, "centre_eV": -4.13, "lower_mark_eV": -4.2, "upper_mark_eV": -4.0}, "O 2p": {"electrons_per_atom": 5.3, "centre_eV": -1.76, "lower_mark_eV": -3.4, "upper_mark_eV": -1.0}}, "shares_within_0.3_eV_of_the_valence_band_top_percent": {"O 2p": 71, "Ba 5d": 10, "the rest": 19}, "shares_within_0.3_eV_of_the_conduction_band_bottom_percent": {"Ba 5d": 97, "O 2p": 1, "the rest": 2}, "shares_of_the_highest_filled_state_percent": {"O 2p": 76, "Ba 5d": 5, "the rest": 18}, "shares_of_the_lowest_empty_state_percent": {"Ba 5d": 98, "O 2p": 1, "the rest": 1}}, "ground_state": {"method": "r²SCAN", "program": "our DFT code", "energy_above_hull_meV_per_atom": 7, "magnetic_order": "none"}, "notes_on_the_results": {"notes": ["The highest energy at which Ba 5p holds most of the states is −11.04 eV, and the next band begins 6.70 eV above that.", "The remaining notes are on the crystal's structure and ground state.", "Spin–orbit coupling narrows the gap in r²SCAN little, if at all. In our tests on such compounds of Pb, Bi or Po, that gap was typically 20 to 30% narrower than HSE06's, which may itself be too wide."]}, "run_times": {"this_property": ["Our DFT code, r²SCAN single point with density of states, 2 runs (15 atoms, 4×4×4 k-mesh, 9×9×9 k-mesh for the density of states): 21 to 26 s each on 16 vCPUs (Intel Xeon).", "Of these, the runs added for the analysis of the shells (methods run: r²SCAN) used 5.6 vCPU-minutes.", "Of these, the runs added for the analysis of the band edges (methods run: r²SCAN) used 6.9 vCPU-minutes.", "A calculation may also rest on runs that weren't added for it."]}}